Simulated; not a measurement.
{"formula": "BaAs2S4", "space_group": "P2_1/c", "property": "Bader charges", "method": {"name": "r²SCAN+rVV10, with Bader's analysis of the density", "program": "our DFT code", "known_error": "In our tests on over 100 crystals, our DFT code's and VASP's mean charges of an element differed by 0.01 e in the median, and by about 0.3 e at most, in perchlorates, where our DFT code's match a calculation with all the electrons."}, "notes": ["Sites are numbered by element in the order of the structure's list, and are given only where an element's atoms differ by 0.05 e or more.", "A Bader charge is not an oxidation state: in a salt it's usually smaller, and in an alloy it also counts how the atoms share the space.", "Our own script averages the atoms' charges, and gives any maximum of the density on a bond between two like atoms of a non-metal or metalloid to those atoms.", "The remaining notes are on the crystal's structure and ground state.", "The gap in r²SCAN+rVV10 is typically 20 to 30% too narrow, by our tests."], "caution": "The crystal's structure or ground state is in some doubt; see the notes after the results.", "structure": {"cell": {"a": 8.817, "b": 8.119, "c": 19.849, "beta": 101.96}, "sites": [["Ba", "4e", 0.0279, 0.055, 0.2989], ["Ba", "4e", 0.4717, 0.5381, 0.1815], ["As", "4e", 0.0315, 0.7028, 0.9772], ["As", "4e", 0.2062, 0.5293, 0.6283], ["As", "4e", 0.3497, 0.1546, 0.4945], ["As", "4e", 0.3682, 0.0057, 0.8801], ["S", "4e", 0.0335, 0.155, 0.1462], ["S", "4e", 0.1253, 0.5021, 0.0734], ["S", "4e", 0.1439, 0.1658, 0.9663], ["S", "4e", 0.2459, 0.677, 0.7274], ["S", "4e", 0.2781, 0.1526, 0.7842], ["S", "4e", 0.2971, 0.5492, 0.9179], ["S", "4e", 0.4284, 0.1359, 0.1523], ["S", "4e", 0.4733, 0.6905, 0.5522]], "relaxed_in": "r²SCAN+rVV10", "starting_structure": "a guess, made by putting other elements into another crystal's structure, and relaxing or resizing it with learned potentials"}, "values": {"mean_charges_e": {"Ba": 1.51, "As": 0.89, "S": -0.83}, "charges_of_unlike_sites_e": {"As1": 0.95, "As2": 0.88, "As3": 0.87, "As4": 0.88, "S1": -0.8, "S2": -0.81, "S3": -0.67, "S4": -1.02, "S5": -1.0, "S6": -0.89, "S7": -0.75, "S8": -0.67}, "mean_basin_volumes_Å3": {"Ba": 26.0, "As": 19.0, "S": 27.4}}, "ground_state": {"method": "r²SCAN+rVV10", "program": "our DFT code", "energy_above_hull_meV_per_atom": 0, "magnetic_order": "none"}, "notes_on_the_results": {"notes": ["The remaining notes are on the crystal's structure and ground state.", "Learned potentials relaxed some other structures of this formula and put them higher, and DFT didn't calculate them, so one may still be lower."]}, "run_times": {"this_property": ["Our DFT code, r²SCAN+rVV10 single point with Bader charges (56 atoms, 32 k-points): 69 s on 16 vCPUs (AMD EPYC)."]}}